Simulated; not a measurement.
{"reaction": "MoH2Cl3 + H2 → MoH3Cl2 + HCl", "what": "Hydrogenolysis in the gas: one H of H2 takes the place of Cl on Mo, and that leaves with the other.", "about": "One reaction of two uncharged molecules in the gas. The first is a precursor for atomic layer or chemical vapour deposition, a fragment of one or the product of its earlier exchanges, and the other a co-reactant, etchant, by-product or radical that it may meet. Such reactions run where doses overlap, and are only analogues of those on a surface. The reaction was listed by rule, so the same pair may react faster in another way, and its molecules may never have been made. Each is taken as a monomer, though some, such as BH3 and many of Al's, dimerise. Formulas show which atoms are joined, and no multiple bonds.", "method": {"program": "PySCF 2.15.1, in Gaussian basis sets with density fitting. Elements beyond Kr have scalar-relativistic core potentials, and lighter ones no relativity.", "search": "The learned potential OrbMol-v2 searched each molecule's shapes, conformers and spins. It sought the path from random guesses with the bonds half made, and by drawing the free molecules together, and followed each saddle down on both sides. Isomers of one complex are taken to interconvert freely.", "structures": "The lowest few forms of each molecule and the lowest path's saddles were relaxed in ωB97X-D3(BJ), in def2-TZVP with def2-SVP on C and H. So were that path's intermediates, and the reactants' complex and the deepest one where the potential binds them by over 34 kJ/mol, in one whole spin. That functional also gave the harmonic vibrations (by finite differences), the dipoles, the Mayer bond orders and the Hirshfeld charges, whose free atoms are spherical, spin-restricted Hartree–Fock ones.", "energies": "Single points on those structures in def2-TZVPD, with no counterpoise correction. ωB97M-V is the main method, and each molecule has the spin that is lowest in it. Open shells are unrestricted, and so is a singlet saddle, pair's complex or molecule with a partly filled d shell, where ωB97X-D3(BJ) finds that lower. Those states were tested for stability only in that functional, from which the others start. The d⁰ molecules of Cr, Ru and Os were tested too, unless a doubt says otherwise, but are taken as open shells only where all four functionals prefer that by 8 kJ/mol or more, since exact exchange favours it. Other singlet molecules are restricted and untested. r²SCAN has no exact exchange, and usually puts barriers too low. Spin–orbit coupling is left out, but for the levels of free O, OH and halogen atoms, which are from separate first-order PBE0 runs in our DFT code.", "CCSD(T)": "On restricted Hartree–Fock orbitals with a frozen core, in def2-TZVPP, plus MP2's change on going to def2-QZVPP. It isn't extrapolated to a complete basis. Transition metals' outer s and p shells, and the d shells of Ga to Br and In to I, are correlated in these valence bases with no counterpoise correction, which overbinds their saddles and complexes (by up to 26 kJ/mol, or 39%, in a few tests in MP2).", "thermal_terms": "Ideal gases at 1 bar, of rigid rotors with unscaled harmonic vibrations, each in one conformer. The entropy of modes under about 100 cm⁻¹ is damped by Grimme's formula. All the methods share these terms."}, "known_errors": ["Against measurements on small molecules, ωB97M-V missed three of our five marks. Its reaction enthalpies are off by 7 kJ/mol on average (8%) in 27 cases with no transition metal, which passed, and by 20 (24%) in 14 with one, which missed. Its 16 rates of abstraction are off threefold on average, which passed. Its 12 other rates are off twentyfold, and their changes between like cases by 106%, which missed. The worst are its only two of transition metals: Ti(NMe2)4 with NH3 is ten million times too slow, for no known reason, and Fe(CO)4 with H2, which changes spin, 20,000 times too fast. Its 20 activation energies are off by 7 kJ/mol (42%), which missed. In that order CCSD(T), which lacks that Ti case, is off by 6%, 16%, elevenfold, eightfold and 21%. Four more cases have no calculated rate. Nearly all the rates are of silanes and germanes, and none is of Mo, W, Ru, Rh or Ir, nor of an exchange between centres, a silylation, an addition to an oxo or a transfer of O.", "In 47 random cases with a rate, most of them small, a separate search from other random starts gave one over ten times higher in 1 (2%), by 300,000 times, and over ten times lower in 2.", "DFT refines only the potential's lowest saddle for a stage, unless that fails. "], "molecules": {"MoH2Cl3": {"spin": "doublet", "reacting_bonds": ["Mo–Cl 2.25 Å, order 1.08"], "charges_e": ["Mo +0.56"], "dipole_D": 0.75, "symmetry_number": 1}, "H2": {"spin": "singlet", "reacting_bonds": ["H–H 0.76 Å, order 1.00"], "dipole_D": 0.0, "symmetry_number": 2}, "MoH3Cl2": {"spin": "doublet", "reacting_bonds": ["Mo–H 1.65 Å, order 0.95"], "charges_e": ["Mo +0.53"], "dipole_D": 0.46, "symmetry_number": 2}, "HCl": {"spin": "singlet", "reacting_bonds": ["H–Cl 1.28 Å, order 0.99"], "dipole_D": 1.26, "symmetry_number": 1}}, "reaction_enthalpy_at_298_K_kJ_mol": {"ωB97M-V": 84.8, "PW6B95-D3(BJ)": 94.6, "PBE0-D3(BJ)": 89.8, "r²SCAN-D4": 98.3, "CCSD(T)": 88.4, "range": "13.5 kJ/mol, 15% of their mean size", "signs": "agree"}, "of_which_zero_point_kJ_mol": 9.4, "reaction_entropy_at_298_K_J_mol_K": 12.7, "ωB97M-V_reaction_free_energy_at_1_bar_kJ_mol": {"100 °C": 79.7, "200 °C": 78.2, "300 °C": 76.9, "400 °C": 75.7}, "paths": [{"whole_spin": "doublet", "tries": 216, "path": "The lowest found, which DFT didn't confirm whole, so it has no rate. A lower one may exist.", "stages": [{"no_saddle_in_DFT": "The potential has one between the reactants' complex and the products' complex. DFT converged no saddle from it.", "electronic_energy_of_the_potentials_saddle_over_the_free_reactants_kJ_mol": {"ωB97M-V": 103.1, "PW6B95-D3(BJ)": 105.2, "PBE0-D3(BJ)": 93.3, "r²SCAN-D4": 95.1, "range": "11.9 kJ/mol, 12% of their mean size", "signs": "agree"}}]}], "run_times": ["search over shapes, conformers and spins, with the learned potential OrbMol-v2, 4 runs (2 to 6 atoms): 10 to 36 s each on 4 vCPUs (AMD EPYC, Intel Xeon).", "ωB97X-D3(BJ) relaxations and vibrations, and single points in four functionals, in PySCF, 4 runs (6 atoms): 450 to 1,041 s each on 16 vCPUs (AMD EPYC, Intel Xeon).", "search for forms with the ligands in other places, with the learned potential OrbMol-v2, 2 runs (6 atoms): 27 to 32 s each on 4 vCPUs (AMD EPYC).", "ωB97X-D3(BJ) relaxations and vibrations, and single points in four functionals, in PySCF, 2 runs (2 atoms): 8 s each on 4 vCPUs (AMD EPYC).", "search for a reaction's path, with the learned potential OrbMol-v2, 2 runs (8 atoms): 145 to 318 s each on 16 vCPUs (AMD EPYC).", "ωB97X-D3(BJ) saddle search and vibrations, and single points in four functionals, in PySCF (8 atoms): 4,295 s on 8 vCPUs (AMD EPYC).", "CCSD(T) in a triple-zeta basis, and MP2 in that and a quadruple-zeta one, in PySCF, 2 runs (6 atoms): 633 to 1,511 s each on 8 vCPUs (AMD EPYC).", "CCSD(T) in a triple-zeta basis, and MP2 in that and a quadruple-zeta one, in PySCF, 2 runs (2 atoms): 4 s each on 4 vCPUs (AMD EPYC)."]}